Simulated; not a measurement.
{"formula": "V5Cu4Si4", "space_group": "I4/m", "property": "magnetic ordering temperature, exchange couplings and magnons", "method": {"name": "r²SCAN linear response, with a classical Monte Carlo", "program": "The DFT code and UppASD 6.0.2"}, "notes": ["The spins are turned slightly, with all the electrons free to relax, and the energy is mapped on E = −Σ J e·e over pairs of unit vectors, so a positive J favours parallel spins.", "The response is on a k-mesh of 625 points, with 142 empty bands and a smearing of 0.1 eV.", "The Curie–Weiss temperature is much rougher than an ordering temperature, and can have the wrong sign where couplings compete.", "A coupling's neighbours are the number of such pairs that an atom of its first site has, on average.", "An element's sites are numbered as they come in the structure."], "caution": "Some of these results are doubtful; see the notes after them.", "values": {"neel_temperature_K": 44, "mean_field_temperature_K": 70, "curie_weiss_temperature_K": 2.3, "model_keeps_the_order": true, "magnon_bandwidth_meV": 123, "mean_spins_with_what_they_induce_μB": {"V2": 0.39}, "chief_couplings": [{"pair": "V2–V2", "distance_Å": 3.22, "neighbours": 2, "spins": "opposed", "J_meV": -4.4}, {"pair": "V2–V2", "distance_Å": 3.47, "neighbours": 2, "spins": "parallel", "J_meV": 2.89}, {"pair": "V2–V2", "distance_Å": 4.44, "neighbours": 1, "spins": "opposed", "J_meV": 2.42}, {"pair": "V2–V2", "distance_Å": 5.64, "neighbours": 2, "spins": "opposed", "J_meV": -0.39}, {"pair": "V2–V2", "distance_Å": 7.09, "neighbours": 4, "spins": "parallel", "J_meV": 0.38}, {"pair": "V2–V2", "distance_Å": 7.09, "neighbours": 4, "spins": "parallel", "J_meV": 0.08}, {"pair": "V2–V2", "distance_Å": 8.24, "neighbours": 2, "spins": "opposed", "J_meV": -0.6}, {"pair": "V2–V2", "distance_Å": 8.24, "neighbours": 1, "spins": "opposed", "J_meV": 0.09}]}, "structure": {"cell": {"a": 9.715, "c": 3.471}, "sites": [["V", "2a", 0, 0, 0], ["V", "8h", 0.3072, 0.3772, 0], ["Cu", "8h", 0.105, 0.5864, 0], ["Si", "8h", 0.0642, 0.2436, 0]], "relaxed_in": "r²SCAN", "starting_structure": "a guess, made by putting other elements into another crystal's structure, and relaxing or resizing it with learned potentials"}, "ground_state": {"method": "r²SCAN", "program": "dft", "energy_above_hull_meV_per_atom": 58, "magnetic_order": "antiferromagnetic", "kind_of_order_is_decided_in_this_method": false}, "notes_on_the_results": {"notes": ["In this calculation it is a metal. The moment on V2 (0.15 μB) counts as induced, and not as a spin.", "All of one atom's couplings add up to: V2 +18.0 meV. In such a sum each counts as positive where it favours this order. The model fades them out between 7 and 14 Å, and each sum is of the faded ones, though the chief couplings are given whole. In the model, parallel spins lie 8.7 meV per spin above this order, with the structure held.", "In the model this order is stable against every small turn, so no spiral, canting or other order lies lower.", "Moments this small change their size as they turn, which the model leaves out, so the temperatures may be wrong by a factor of two or more.", "The magnons are from linear spin-wave theory without anisotropy, and long waves travel at 35 km/s in the fastest direction and 16 in the slowest. But the long waves depend too much on distant couplings for that to be given as a value. The higher magnons would be broadened by the electrons' spin flips. The model holds these small moments at a fixed size, so its magnons may be far off.", "The remaining notes are on the crystal's structure and ground state.", "The magnetic order is undecided, since the lowest states are too close to rank with confidence. Only some starts reach its moments, and DFT often gives such a metal moments that the real one lacks, so this one's may not be real."]}, "run_times": {"this_property": ["r²SCAN single point (13 atoms, 80 k-points, spin-polarised, light settings): 26 s on 4 vCPUs (Intel Xeon).", "r²SCAN single point with exchange couplings (13 atoms, 625 k-points, spin-polarised): 2.1 h on 16 vCPUs (Intel Xeon).", "UppASD, classical Heisenberg Monte Carlo temperature scan with the model's ground state and spin waves (2 spins and 131 couplings per cell, supercells of some thousands of spins): 33 s on 16 vCPUs (AMD EPYC).", "Together these used 33 vCPU-hours."]}}